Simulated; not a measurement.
{"material": "P2₁/m NbSe₃(10-1) on P-3m1 Sm₂O₂S(0001)", "family": "metals on semiconductors and insulators", "design": {"substrate": "Sm2O2S", "film": "NbSe3", "fit": 1}, "method": "One abrupt interface between two stoichiometric slabs in vacuum, at 0 K, with the film strained to the substrate. Indices are on the axes of each space group's standard setting. Each crystal was relaxed beforehand in r²SCAN+rVV10 in VASP. The learned potential PET-MAD ranked its faces and endings, and with D3 chose the arrangement, and but for magnetic metals and some other magnets set the film's thinning and inner displacements and each slab's far face, which DFT holds as they are. r²SCAN+rVV10 in our DFT code (PAW, 480 eV, dipole correction) relaxed up to 6 Å on each side of the interface, and the same atoms of each slab alone, for up to three pairs of endings. The values are those of the pair with the highest work of separation less the cost of its two cuts, which is the potential's less what the bare slabs gain in DFT. Band edges are those of the unstrained bulk crystals in HSE06, plus any spin–orbit shift from r²SCAN in VASP, lined up by the atoms' potentials in each slab's middle, and followed to the interface along any field there.", "check_against_measurements": {"summary": "The barriers were compared with published measurements on 249 pairs, whatever face was measured and with a pair's two barriers related by its measured gap, and were 0.45 eV off for electrons and 0.53 for holes (root mean square), with the largest misses on wide gaps. Their differences between two substrates under one metal beat predicting none, though for electrons only narrowly without the gaps of over 5 eV, but those between two metals on one substrate didn't: they were 0.44 eV off against 0.38, though 70% of those measured at 0.2 eV or more had the right sign. The works were compared with those of 62 pairs, mostly from liquid drops on ceramics or glass and then raised by 28% (the median by which the solid metals' calculated surface energies exceed their liquids' measured surface tensions), and were 0.76 J/m² too high on average, most of all on nitrides, SiC and diamond, and their differences were worse than predicting none (1.04 against 0.54 J/m²). The dipole is unchecked. Where two metals' barriers were calculated to differ by 0.65 eV or more, the measured difference was typically a third of that, so a ranking of metals is the calculation's, and may not hold in real contacts. The 25 electron barriers that were calculated at 0.6 eV or less, with 1.5 eV or more for holes, were 0.5 eV too low on average. About a fifth of the library was added after this comparison: most of its magnets, ordered alloys and semimetals, every crystal of over 24 atoms, and those with Pr, Nd or a noble gas. Eleven electron barriers with those metals, seven of them Cr's, were then 0.77 eV off, or 0.43 without Cr on BN, which was 2.2 eV too low. Three more were stopped unfinished.", "properties": {"electron barrier": {"bar": "missed, with an error in a change of substrate of 0.63 eV, against a bar of 0.40 and 1.31 for predicting no change", "least_change_taken_as_resolved": "0.65 eV"}, "hole barrier": {"bar": "missed, with an error in a change of substrate of 0.80 eV, against a bar of 0.40 and 1.71 for predicting no change", "least_change_taken_as_resolved": "0.8 eV"}}, "failed": {"a barrier's change between two metals on one substrate": "an error of 0.44 eV, against a bar of 0.40 and 0.38 for predicting no change", "work of separation": "an error in a change of 1.04 J/m², against a bar of 0.45 and 0.54 for predicting no change"}}, "known_limit": "Against measurements of liquid metals on crystals with a gap, this method's works of separation did worse than predicting no change. They are those of ideal, clean faces, and can be many times the measured ones, above all on diamond, SiC and nitrides. Where our DFT code holds a lanthanide's 4f shell in the core, it uses pslibrary's PAW files with an added f projector. That projector was set by agreement with VASP, so a repeat in VASP isn't wholly independent.", "warnings": ["The 4f electrons of Sm are held in the core, as for a trivalent atom, by pslibrary's PAW files with an added f projector that was set by agreement with VASP.", "Nothing tests how far the two crystals would react in time, or whether this interface could be grown. Other faces, endings or oxygen contents can give very different values."], "caution": "Some of these results are doubtful; see the notes after them.", "substrate": {"formula": "Sm2O2S", "space_group": "P-3m1", "lattice_lengths_A": [3.892, 3.892, 6.72], "face": "(0001)", "cells_in_the_ending": 1, "outer_planes_before_relaxing": "O, Sm at 0.6 Å, S at 2.5 Å", "on_the_relaxed_bare_face": "each element's outermost atom lies at a depth of 0.0 Å for O, 0.6 Å for Sm and 2.5 Å for S", "hse06_gap_eV": 3.93, "r2scan_rvv10_gap_without_spin_orbit_coupling_eV": 3.23, "spin_orbit_coupling_included": true, "bare_ionisation_energy_eV": 5.91, "bare_electron_affinity_eV": 1.98}, "film": {"formula": "NbSe3", "space_group": "P2_1/m", "lattice_lengths_A": [10.082, 3.496, 15.575], "face": "(10-1)", "cells_in_the_ending": 1, "outer_planes_before_relaxing": "Se, Se₄ at 0.9 Å, Se at 1.5 Å, Nb₂ at 2.1 Å", "on_the_relaxed_bare_face": "each element's outermost atom lies at a depth of 0.0 Å for Se and 2.0 Å for Nb", "note": "The lattice lengths are the unstrained crystal's, and the bare levels the strained film's.", "bare_work_function_eV": 4.76}, "fit": "2 cells of NbSe₃(10-1) on 8 of Sm₂O₂S(0001), with [010] along [1-100], in 104.9 Å² and 216 atoms; the film is strained by −0.9% and −3.6% in the plane and +1.9% along its normal", "values": {"electron_barrier_eV": 2.7, "hole_barrier_eV": 1.23, "work_of_separation_J_per_m2": 0.35, "shortest_distance_across_A": 2.46, "interface_dipole_eV": 0.08}, "standard_errors": {}, "definitions": {"electron_barrier_eV": "The substrate's conduction edge less the Fermi level.", "hole_barrier_eV": "The Fermi level less the substrate's valence edge.", "work_of_separation_J_per_m2": "The energy to part the interface into two relaxed slabs, with the film still strained.", "shortest_distance_across_A": "The shortest distance between an atom of the substrate and one of the film.", "interface_dipole_eV": "How far joining raises the film's levels against the substrate's, from where a common vacuum level puts them."}, "search": ["the learned potential PET-MAD, with D3's dispersion, relaxed 32 placings, and has a work of separation of 0.46 J/m² for this one", "Sm₂O₂S ends, before relaxing and in one cell of its face, in O, Sm at 0.6 Å, S at 2.5 Å", "NbSe₃ ends, before relaxing and in one cell of its face, in Se, Se₄ at 0.9 Å, Se at 1.5 Å, Nb₂ at 2.1 Å", "the potential has no spin, and was given Y in place of Sm"], "other_endings": [], "bonding": "shortest distance across 2.46 Å (Se–O, the film's atom first); contacts within 1.17 times their covalent radii and 0.7 Å of both atoms' shortest: Se–Sm 4.8 per nm² at 3.29–3.68 Å", "structure": {"cell_A": [[0.0, 6.741, 0.0], [-15.568, 0.0, 0.0], [0.0, 0.0, 51.2]], "symbols": "O Sm S Sm O O Sm S Sm O O Sm S Sm O O Sm S Sm O O Sm S Sm O O Sm S Sm O O Sm S Sm O O Sm S Sm O O Sm S Sm O O Sm S Sm O O Sm S Sm O O Sm S Sm O O Sm S Sm O O Sm S Sm O O Sm S Sm O O Sm S Sm O O Sm S Sm O O Sm S Sm O O Sm S Sm O O Sm S Sm O O Sm S Sm O O Sm S Sm O O Sm S Sm O O Sm S Sm O Se Se Se Se Se Se Nb Nb Nb Se Se Se Se Se Se Nb Nb Nb Se Se Se Se Se Se Se Se Se Se Se Se Nb Nb Nb Se Se Se Se Se Se Nb Nb Nb Se Se Se Se Se Se Se Se Se Se Se Se Nb Nb Nb Se Se Se Se Se Se Nb Nb Nb Se Se Se Se Se Se Se Se Se Se Se Se Nb Nb Nb Se Se Se Se Se Se Nb Nb Nb Se Se Se Se Se Se", "substrate_atoms": 120, "positions_from_the_learned_potential_A": [[-11.68, 2.25, 6.83], [-9.73, 1.12, 7.38], [-11.68, 0.0, 9.23], [-11.68, 2.25, 11.08], [-9.73, 1.12, 11.61], [-11.68, 2.25, 13.35], [-9.73, 1.12, 13.95], [-11.68, -0.0, 15.84], [-11.68, 2.25, 17.73], [-9.73, 1.12, 18.33], [-11.68, 2.25, 20.07], [-9.73, 1.13, 20.61], [-11.64, 0.02, 22.41], [-11.53, 2.3, 24.33], [-9.68, 1.15, 24.81], [-13.62, 5.62, 6.83], [-11.68, 4.49, 7.38], [-13.62, 3.37, 9.23], [-13.63, 5.62, 11.08], [-11.68, 4.49, 11.61], [-13.62, 5.62, 13.35], [-11.68, 4.49, 13.95], [-13.62, 3.37, 15.84], [-13.62, 5.62, 17.73], [-11.68, 4.49, 18.33], [-13.62, 5.62, 20.07], [-11.65, 4.5, 20.6], [-13.53, 3.37, 22.38], [-13.39, 5.62, 24.36], [-11.52, 4.51, 24.81], [-7.78, 2.25, 6.83], [-5.84, 1.12, 7.38], [-7.79, 0.0, 9.23], [-7.79, 2.25, 11.08], [-5.84, 1.12, 11.61], [-7.78, 2.25, 13.35], [-5.84, 1.12, 13.95], [-7.78, 6.74, 15.84], [-7.78, 2.25, 17.73], [-5.84, 1.12, 18.33], [-7.78, 2.25, 20.07], [-5.87, 1.13, 20.6], [-7.79, 0.01, 22.42], [-7.84, 2.3, 24.3], [-6.0, 1.15, 24.78], [-9.73, 5.62, 6.83], [-7.79, 4.49, 7.38], [-9.73, 3.37, 9.23], [-9.73, 5.62, 11.08], [-7.78, 4.49, 11.61], [-9.73, 5.62, 13.35], [-7.78, 4.49, 13.95], [-9.73, 3.37, 15.84], [-9.73, 5.62, 17.73], [-7.78, 4.49, 18.33], [-9.73, 5.62, 20.07], [-7.79, 4.5, 20.61], [-9.72, 3.38, 22.4], [-9.7, 5.66, 24.27], [-7.87, 4.52, 24.8], [-3.89, 2.25, 6.83], [-1.95, 1.12, 7.38], [-3.89, 0.0, 9.23], [-3.9, 2.25, 11.08], [-1.95, 1.12, 11.61], [-3.89, 2.25, 13.35], [-1.95, 1.12, 13.95], [-3.89, -0.0, 15.84], [-3.89, 2.25, 17.73], [-1.95, 1.12, 18.33], [-3.89, 2.25, 20.07], [-1.94, 1.13, 20.62], [-3.98, 0.02, 22.39], [-4.19, 2.29, 24.35], [-2.72, 0.8, 25.09], [-5.84, 5.62, 6.83], [-3.89, 4.49, 7.38], [-5.84, 3.37, 9.23], [-5.84, 5.62, 11.08], [-3.89, 4.49, 11.61], [-5.84, 5.62, 13.35], [-3.89, 4.49, 13.95], [-5.84, 3.37, 15.84], [-5.84, 5.62, 17.73], [-3.89, 4.49, 18.33], [-5.84, 5.62, 20.07], [-3.92, 4.49, 20.6], [-5.89, 3.4, 22.41], [-6.01, 5.68, 24.39], [-4.11, 4.51, 24.77], [-0.0, 2.25, 6.83], [-13.62, 1.12, 7.38], [-0.0, 0.0, 9.23], [-0.0, 2.25, 11.08], [-13.62, 1.12, 11.61], [-0.0, 2.25, 13.35], [-13.62, 1.12, 13.95], [0.0, 0.0, 15.84], [-0.0, 2.25, 17.73], [-13.62, 1.12, 18.33], [-0.0, 2.25, 20.07], [-13.6, 1.12, 20.61], [-0.06, 6.71, 22.59], [-15.1, 2.33, 24.3], [-13.37, 1.15, 24.86], [-1.95, 5.62, 6.83], [-0.0, 4.49, 7.38], [-1.95, 3.37, 9.23], [-1.95, 5.62, 11.08], [-0.0, 4.49, 11.61], [-1.95, 5.62, 13.35], [-0.0, 4.49, 13.95], [-1.95, 3.37, 15.84], [-1.95, 5.62, 17.73], [-0.0, 4.49, 18.33], [-1.95, 5.62, 20.07], [-15.56, 4.5, 20.63], [-1.91, 3.31, 22.59], [-2.34, 5.59, 24.14], [-14.86, 4.25, 25.04], [-5.41, 6.11, 44.37], [-15.41, 4.42, 43.59], [-12.68, 4.42, 43.57], [-2.74, 4.42, 43.44], [-10.21, 4.42, 43.33], [-7.22, 6.11, 42.82], [-5.26, 4.42, 42.35], [-1.19, 6.11, 42.14], [-11.58, 6.11, 41.86], [-14.14, 6.11, 40.94], [-3.86, 6.11, 40.92], [-9.12, 6.11, 40.65], [-1.12, 4.42, 40.12], [-6.41, 4.42, 39.85], [-11.67, 4.42, 39.83], [-14.23, 4.42, 38.93], [-9.07, 4.42, 38.63], [-5.02, 6.11, 38.41], [-3.05, 4.41, 37.96], [-0.03, 6.13, 37.45], [-7.51, 6.11, 37.31], [-13.16, 6.09, 37.18], [-10.41, 6.12, 37.17], [-4.86, 4.43, 36.39], [-2.04, 6.09, 34.72], [-12.04, 4.41, 33.94], [-9.31, 4.42, 33.93], [-14.94, 4.42, 33.8], [-6.87, 4.39, 33.65], [-3.84, 6.13, 33.15], [-1.88, 4.42, 32.7], [-13.39, 6.1, 32.48], [-8.24, 6.09, 32.18], [-10.79, 6.09, 31.29], [-0.49, 6.11, 31.26], [-5.78, 6.08, 30.98], [-13.36, 4.41, 30.44], [-2.99, 4.42, 30.14], [-8.34, 4.41, 30.16], [-10.91, 4.42, 29.26], [-5.71, 4.41, 28.95], [-1.65, 6.26, 28.72], [-15.33, 4.44, 28.25], [-12.28, 6.1, 27.78], [-4.18, 6.14, 27.7], [-9.83, 6.08, 27.52], [-7.07, 6.09, 27.49], [-1.66, 4.42, 26.86], [-5.41, 2.74, 44.37], [-15.41, 1.05, 43.59], [-12.68, 1.05, 43.57], [-2.74, 1.05, 43.44], [-10.21, 1.05, 43.33], [-7.22, 2.74, 42.82], [-5.26, 1.05, 42.35], [-1.19, 2.74, 42.14], [-11.58, 2.74, 41.86], [-14.14, 2.74, 40.94], [-3.86, 2.74, 40.92], [-9.12, 2.74, 40.65], [-1.12, 1.05, 40.12], [-6.41, 1.05, 39.85], [-11.67, 1.05, 39.83], [-14.23, 1.05, 38.93], [-9.07, 1.05, 38.63], [-5.02, 2.74, 38.41], [-3.05, 1.04, 37.96], [-0.03, 2.76, 37.45], [-7.51, 2.74, 37.31], [-13.16, 2.72, 37.18], [-10.41, 2.75, 37.17], [-4.86, 1.06, 36.39], [-2.04, 2.72, 34.72], [-12.04, 1.04, 33.94], [-9.31, 1.05, 33.93], [-14.94, 1.05, 33.8], [-6.87, 1.02, 33.65], [-3.84, 2.75, 33.15], [-1.88, 1.05, 32.7], [-13.39, 2.73, 32.48], [-8.24, 2.72, 32.18], [-10.8, 2.73, 31.28], [-0.5, 2.73, 31.26], [-5.78, 2.74, 30.98], [-13.28, 1.04, 30.53], [-3.07, 1.06, 30.22], [-8.33, 1.03, 30.16], [-10.89, 1.04, 29.26], [-5.75, 1.04, 28.98], [-1.66, 2.6, 28.71], [-15.2, 1.08, 28.38], [-12.27, 2.72, 27.75], [-4.17, 2.67, 27.64], [-9.82, 2.74, 27.56], [-7.1, 2.72, 27.52], [-1.31, 1.03, 26.53]], "relaxed_positions_A": [[-11.68, 2.25, 6.83], [-9.73, 1.12, 7.38], [-11.68, 0.0, 9.23], [-11.68, 2.25, 11.08], [-9.73, 1.12, 11.61], [-11.68, 2.25, 13.35], [-9.73, 1.12, 13.95], [-11.68, 0.0, 15.84], [-11.68, 2.25, 17.73], [-9.73, 1.12, 18.33], [-11.68, 2.25, 20.07], [-9.73, 1.12, 20.68], [-11.67, 0.01, 22.57], [-11.67, 2.26, 24.51], [-9.73, 1.12, 25.07], [-13.62, 5.62, 6.83], [-11.68, 4.49, 7.38], [-13.62, 3.37, 9.23], [-13.63, 5.62, 11.08], [-11.68, 4.49, 11.61], [-13.62, 5.62, 13.35], [-11.68, 4.49, 13.95], [-13.62, 3.37, 15.84], [-13.62, 5.62, 17.73], [-11.68, 4.49, 18.33], [-13.62, 5.62, 20.07], [-11.67, 4.49, 20.67], [-13.61, 3.36, 22.55], [-13.59, 5.64, 24.44], [-11.68, 4.49, 25.06], [-7.78, 2.25, 6.83], [-5.84, 1.12, 7.38], [-7.79, 0.0, 9.23], [-7.79, 2.25, 11.08], [-5.84, 1.12, 11.61], [-7.78, 2.25, 13.35], [-5.84, 1.12, 13.95], [-7.78, 6.74, 15.84], [-7.78, 2.25, 17.73], [-5.84, 1.12, 18.33], [-7.78, 2.25, 20.07], [-5.84, 1.12, 20.68], [-7.79, -0.01, 22.58], [-7.8, 2.25, 24.5], [-5.86, 1.12, 25.04], [-9.73, 5.62, 6.83], [-7.79, 4.49, 7.38], [-9.73, 3.37, 9.23], [-9.73, 5.62, 11.08], [-7.78, 4.49, 11.61], [-9.73, 5.62, 13.35], [-7.78, 4.49, 13.95], [-9.73, 3.37, 15.84], [-9.73, 5.62, 17.73], [-7.78, 4.49, 18.33], [-9.73, 5.62, 20.07], [-7.79, 4.5, 20.68], [-9.74, 3.37, 22.58], [-9.74, 5.62, 24.5], [-7.81, 4.49, 25.07], [-3.89, 2.25, 6.83], [-1.95, 1.12, 7.38], [-3.89, 0.0, 9.23], [-3.9, 2.25, 11.08], [-1.95, 1.12, 11.61], [-3.89, 2.25, 13.35], [-1.95, 1.12, 13.95], [-3.89, 0.0, 15.84], [-3.89, 2.25, 17.73], [-1.95, 1.12, 18.33], [-3.89, 2.25, 20.07], [-1.95, 1.12, 20.66], [-3.92, -0.01, 22.55], [-3.96, 2.27, 24.45], [-2.03, 1.13, 24.91], [-5.84, 5.62, 6.83], [-3.89, 4.49, 7.38], [-5.84, 3.37, 9.23], [-5.84, 5.62, 11.08], [-3.89, 4.49, 11.61], [-5.84, 5.62, 13.35], [-3.89, 4.49, 13.95], [-5.84, 3.37, 15.84], [-5.84, 5.62, 17.73], [-3.89, 4.49, 18.33], [-5.84, 5.62, 20.07], [-3.9, 4.5, 20.67], [-5.86, 3.38, 22.57], [-5.86, 5.63, 24.53], [-3.88, 4.51, 25.02], [-0.0, 2.25, 6.83], [-13.62, 1.12, 7.38], [-0.0, 0.0, 9.23], [-0.0, 2.25, 11.08], [-13.62, 1.12, 11.61], [0.0, 2.25, 13.35], [-13.62, 1.12, 13.95], [0.0, 0.0, 15.84], [0.0, 2.25, 17.73], [-13.62, 1.12, 18.33], [0.0, 2.25, 20.07], [-13.62, 1.12, 20.66], [0.01, 6.75, 22.54], [-15.53, 2.26, 24.38], [-13.63, 1.14, 25.04], [-1.95, 5.62, 6.83], [-0.0, 4.49, 7.38], [-1.95, 3.37, 9.23], [-1.95, 5.62, 11.08], [0.0, 4.49, 11.61], [-1.95, 5.62, 13.35], [0.0, 4.49, 13.95], [-1.95, 3.37, 15.84], [-1.95, 5.62, 17.73], [0.0, 4.49, 18.33], [-1.95, 5.62, 20.07], [-15.57, 4.49, 20.66], [-1.96, 3.38, 22.53], [-1.97, 5.6, 24.35], [-15.52, 4.5, 24.92], [-5.25, 5.96, 44.87], [-15.25, 4.27, 44.08], [-12.52, 4.27, 44.07], [-2.59, 4.27, 43.93], [-10.06, 4.27, 43.82], [-7.06, 5.96, 43.31], [-5.1, 4.27, 42.85], [-1.03, 5.96, 42.63], [-11.42, 5.96, 42.35], [-13.98, 5.96, 41.43], [-3.7, 5.96, 41.41], [-8.97, 5.96, 41.14], [-0.97, 4.27, 40.61], [-6.25, 4.27, 40.34], [-11.51, 4.27, 40.32], [-14.07, 4.28, 39.42], [-8.91, 4.27, 39.13], [-4.86, 5.96, 38.9], [-2.89, 4.26, 38.46], [0.13, 5.99, 37.95], [-7.36, 5.96, 37.8], [-13.0, 5.94, 37.68], [-10.25, 5.98, 37.66], [-4.7, 4.29, 36.89], [-1.88, 5.94, 35.21], [-11.88, 4.26, 34.44], [-9.15, 4.27, 34.42], [-14.79, 4.27, 34.3], [-6.71, 4.24, 34.15], [-3.68, 5.98, 33.64], [-1.72, 4.27, 33.2], [-13.24, 5.95, 32.97], [-8.08, 5.94, 32.68], [-10.64, 5.95, 31.76], [-0.33, 5.94, 31.76], [-5.62, 5.94, 31.47], [-13.2, 4.26, 30.94], [-2.91, 4.26, 30.69], [-8.17, 4.26, 30.65], [-10.75, 4.26, 29.73], [-5.55, 4.27, 29.43], [-1.51, 5.96, 29.27], [-15.12, 4.26, 28.69], [-12.12, 5.96, 28.25], [-4.0, 5.98, 28.14], [-9.67, 5.94, 27.98], [-6.92, 5.95, 27.97], [-1.49, 4.25, 27.31], [-5.25, 2.59, 44.87], [-15.25, 0.9, 44.08], [-12.52, 0.9, 44.07], [-2.59, 0.9, 43.93], [-10.06, 0.9, 43.82], [-7.06, 2.59, 43.31], [-5.1, 0.9, 42.85], [-1.03, 2.59, 42.63], [-11.42, 2.59, 42.35], [-13.98, 2.59, 41.43], [-3.7, 2.59, 41.41], [-8.97, 2.59, 41.14], [-0.97, 0.9, 40.61], [-6.25, 0.9, 40.34], [-11.51, 0.9, 40.32], [-14.07, 0.91, 39.42], [-8.91, 0.9, 39.13], [-4.86, 2.59, 38.9], [-2.89, 0.89, 38.46], [0.13, 2.62, 37.95], [-7.36, 2.59, 37.8], [-13.0, 2.57, 37.68], [-10.25, 2.61, 37.66], [-4.7, 0.91, 36.89], [-1.88, 2.57, 35.21], [-11.88, 0.89, 34.44], [-9.15, 0.9, 34.42], [-14.79, 0.9, 34.3], [-6.71, 0.87, 34.15], [-3.68, 2.61, 33.64], [-1.72, 0.9, 33.2], [-13.24, 2.58, 32.97], [-8.08, 2.57, 32.68], [-10.65, 2.58, 31.76], [-0.33, 2.59, 31.76], [-5.62, 2.58, 31.47], [-13.15, 0.9, 31.0], [-2.91, 0.89, 30.7], [-8.17, 0.89, 30.65], [-10.74, 0.9, 29.73], [-5.57, 0.89, 29.46], [-1.51, 2.56, 29.27], [-15.1, 0.88, 28.94], [-12.12, 2.57, 28.23], [-4.01, 2.55, 28.12], [-9.66, 2.59, 28.01], [-6.93, 2.58, 27.99], [-1.14, 0.91, 27.19]], "largest_force_eV_per_A": 0.072}, "notes_on_the_results": {"warnings": ["The slab of Sm₂O₂S carries a field, by which its levels are put 0.14 eV lower at the interface than in its middle. The values are less sure for that."]}, "run_times": ["structure search with the learned potential PET-MAD and D3 (216 atoms): 523 s on 16 vCPUs (AMD EPYC).", "r²SCAN+rVV10 potentials and edges of a bulk crystal in our DFT code (5 atoms): 7 s on 16 vCPUs (AMD EPYC).", "HSE06 band edges of a bulk crystal in our DFT code (5 atoms): 22 s on 16 vCPUs (AMD EPYC).", "r²SCAN+rVV10 relaxation of a slab in our DFT code, 4 runs (96 to 216 atoms): 371 to 3,997 s each on 16 vCPUs (Intel Xeon).", "r²SCAN+rVV10 single point of a slab in our DFT code (216 atoms): 316 s on 60 vCPUs (AMD EPYC).", "r²SCAN+rVV10 single point of a slab in our DFT code, 2 runs (96 to 120 atoms): 269 to 427 s each on 16 vCPUs (Intel Xeon)."]}